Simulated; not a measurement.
{"series": "The ideal strength of wurtzite crystals in tension along [1 0 -1 1]", "what_changes": "the crystal", "about": "These values are gathered from the members' own records, and the series may have further members that aren't given here. A pair of members is compared in the methods that have both. The methods disagree on it if two put it in opposite orders, each by more than any stated margin, and it's otherwise too close to tell if one is within that margin. Signs are counted likewise. A percentage is null where the mean size is within the margin. Agreement between methods doesn't show that they're right.", "quantities": [{"quantity": "the peak stress, in GPa", "methods_and_checks": ["The ideal strength is the first peak of the true stress against the engineering strain, along a path that keeps the cell's periodicity and the symmetry that the load leaves. It is an upper bound for a crystal with no defects, and real ones usually fail far below it. Each functional followed its own path in VASP 6.6.1 (a patched build), but any value of HSE06's is an estimate from a single point. On the cases calculated so far, the main method missed its check against published measurements, most of them taken from abstracts or at second hand: the limit in tension should be at least the strength of the best whiskers, nanowires and sheets, and was 2.4 times that at the median of 31 axes. But it was over 10% below in 5, mostly fcc metals along [1 1 0], whose measurements are themselves doubtful. Over all, the order was right in 84% of the pairs whose measurements differ by over 30%."], "members": [{"member": "wurtzite AlN", "r2SCAN": 46.5, "PBEsol": 43.6, "RPBE": 39.3, "HSE06": 46.6}, {"member": "wurtzite ZnO", "r2SCAN": 22.6, "PBEsol": 21.7, "RPBE": 17.0, "HSE06": 24.8}, {"member": "wurtzite GaN", "r2SCAN": 36.7, "PBEsol": 35.3, "RPBE": 29.2, "HSE06": 37.9}], "agreement": {"margin": 0.2, "all methods": {"on_each_member's_sign": {"agree": 3, "disagree": 0}, "on_each_pair's_order": {"agree": 3, "disagree": 0}}, "PBEsol against r2SCAN": {"on_each_member's_sign": {"agree": 3, "disagree": 0}, "on_each_pair's_order": {"agree": 3, "disagree": 0}, "mean_difference": -1.73, "mean_absolute_difference_as_percent_of_the_mean_size": 4.9, "mean_absolute_difference_in_changes_between_members_as_percent_of_their_mean_size": 8.4}, "RPBE against r2SCAN": {"on_each_member's_sign": {"agree": 3, "disagree": 0}, "on_each_pair's_order": {"agree": 3, "disagree": 0}, "mean_difference": -6.77, "mean_absolute_difference_as_percent_of_the_mean_size": 19.2, "mean_absolute_difference_in_changes_between_members_as_percent_of_their_mean_size": 7.9}, "HSE06 against r2SCAN": {"on_each_member's_sign": {"agree": 3, "disagree": 0}, "on_each_pair's_order": {"agree": 3, "disagree": 0}, "mean_difference": 1.17, "mean_absolute_difference_as_percent_of_the_mean_size": 3.3, "mean_absolute_difference_in_changes_between_members_as_percent_of_their_mean_size": 8.8}}}, {"quantity": "the strain at the peak, in per cent", "methods_and_checks": ["The ideal strength is the first peak of the true stress against the engineering strain, along a path that keeps the cell's periodicity and the symmetry that the load leaves. It is an upper bound for a crystal with no defects, and real ones usually fail far below it. Each functional followed its own path in VASP 6.6.1 (a patched build), but any value of HSE06's is an estimate from a single point. On the cases calculated so far, the main method missed its check against published measurements, most of them taken from abstracts or at second hand: the limit in tension should be at least the strength of the best whiskers, nanowires and sheets, and was 2.4 times that at the median of 31 axes. But it was over 10% below in 5, mostly fcc metals along [1 1 0], whose measurements are themselves doubtful. Over all, the order was right in 84% of the pairs whose measurements differ by over 30%."], "members": [{"member": "wurtzite AlN", "r2SCAN": 20.0, "PBEsol": 21.2, "RPBE": 19.7}, {"member": "wurtzite ZnO", "r2SCAN": 20.0, "PBEsol": 19.3, "RPBE": 16.2}, {"member": "wurtzite GaN", "r2SCAN": 17.5, "PBEsol": 18.8, "RPBE": 16.4}], "agreement": {"margin": 2.0, "all methods": {"on_each_member's_sign": {"agree": 3, "disagree": 0}, "on_each_pair's_order": {"agree": 1, "disagree": 0, "too_close_to_tell": 2}}, "PBEsol against r2SCAN": {"on_each_member's_sign": {"agree": 3, "disagree": 0}, "on_each_pair's_order": {"agree": 1, "disagree": 0, "too_close_to_tell": 2}, "mean_difference": 0.6, "mean_absolute_difference_as_percent_of_the_mean_size": 5.6, "mean_absolute_difference_in_changes_between_members_as_percent_of_their_mean_size": null}, "RPBE against r2SCAN": {"on_each_member's_sign": {"agree": 3, "disagree": 0}, "on_each_pair's_order": {"agree": 1, "disagree": 0, "too_close_to_tell": 2}, "mean_difference": -1.73, "mean_absolute_difference_as_percent_of_the_mean_size": 9.0, "mean_absolute_difference_in_changes_between_members_as_percent_of_their_mean_size": null}}}]}